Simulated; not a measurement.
{"formula": "Cm4TiO4Se4", "space_group": "C2/m", "property": "magnetic ground state among collinear orders", "method": {"name": "r²SCAN", "program": "dft", "known_error": "On compounds of Ce, Yb and the actinides in our tests, it told rightly whether a magnet has a net moment or is an antiferromagnet in 29 of 41, and gave moments to 30 of 43 that have no magnetic order."}, "notes": ["The moments are spins alone, and a site's is that within a sphere whose radius is about 0.4 of its atom's shortest bond.", "A label such as Cm1 counts that element's sites, in the structure's order.", "The values with spin–orbit coupling rest on a further run, with no atom moved and the spins started along c. All the others leave it out.", "Nearly all the compounds of Cm from which the hull is built are copies of like elements' compounds, so a missing competing phase is likelier than usual."], "caution": "Some of these results are doubtful; see the notes after them.", "structure": {"cell": {"a": 16.139, "b": 3.803, "c": 9.78, "beta": 118.01}, "sites": [["Cm", "4i", 0.2241, 0, 0.3221], ["Cm", "4i", 0.4756, 0, 0.6681], ["Ti", "2a", 0, 0, 0], ["O", "4i", 0.0517, 0, 0.2188], ["O", "4i", 0.3171, 0, 0.5897], ["Se", "4i", 0.1159, 0, 0.6313], ["Se", "4i", 0.3818, 0, 0.9847]], "relaxed_in": "r²SCAN", "starting_structure": "a guess, made by putting other elements into another crystal's structure, with its cell estimated from like compounds, by learned potentials and a fit to DFT's volumes"}, "values": {"magnetic_order": "antiferromagnetic", "kind_of_order_is_decided_in_this_method": true, "net_moment_μB_per_formula_unit": 0.0, "site_moments_μB": {"Cm1": [6.34, -6.34], "Cm2": [6.33, -6.33]}, "with_spin_orbit": {"sizes_of_spin_moments_μB": {"Cm": 6.16}}, "without_it_on_the_same_k_points": {"sizes_of_spin_moments_μB": {"Cm": 6.33}}, "list_of_orders": [{"order": "the ground state's order (spins opposed in half of the Cm1–Cm1 pairs at 3.70 Å, none of the Cm2–Cm2 pairs at 3.72 Å, half of the Cm1–Cm2 pairs at 6.04 Å, none at 6.13 Å and all of the Cm2–Cm2 pairs at 6.16 Å)", "energy_meV_per_magnetic_atom": -18.2}, {"order": "spins opposed in half of the Cm1–Cm1 pairs at 3.70 Å, none of the Cm2–Cm2 pairs at 3.72 Å, half of the Cm1–Cm2 pairs at 6.04 Å, none at 6.13 Å and none of the Cm2–Cm2 pairs at 6.16 Å", "energy_meV_per_magnetic_atom": -18.1}, {"order": "spins opposed in half of the Cm1–Cm1 pairs at 3.70 Å, all of the Cm2–Cm2 pairs at 3.72 Å, half of the Cm1–Cm2 pairs at 6.04 Å, all at 6.13 Å and all of the Cm2–Cm2 pairs at 6.16 Å", "energy_meV_per_magnetic_atom": -17.9}, {"order": "spins opposed in all of the Cm1–Cm1 pairs at 3.70 Å, all of the Cm2–Cm2 pairs at 3.72 Å, all of the Cm1–Cm2 pairs at 6.04 Å, all at 6.13 Å and none of the Cm2–Cm2 pairs at 6.16 Å", "energy_meV_per_magnetic_atom": -13.5}, {"order": "parallel spins", "energy_meV_per_magnetic_atom": 0}]}, "ground_state": {"method": "r²SCAN", "program": "dft", "energy_above_hull_meV_per_atom": 0}, "notes_on_the_results": {"notes": ["By their coarse meshes of k-points, the list's energies can be several meV off.", "Spins are opposed in half of the Cm1–Cm1 pairs at 3.70 Å and in none of the Cm2–Cm2 pairs at 3.72 Å. The pairs that Se bridges at over 140° are Cm–Se–Cm at 6.04 Å (144°), half opposed; and Cm–Se–Cm at 6.13 Å (167°), all parallel.", "This is the lowest state found from 26 collinear starts. The list's distances and energies, per Cm, are from rougher runs with fewer k-points, on the structure relaxed from parallel spins. With the full k-points, and relaxed only where that promised a gain, this state lies 18.1 meV per Cm below parallel spins. Relaxing this order promised next to no gain, so its structure is the one to which the parallel start relaxed. The list leaves out further states, from −17.9 up.", "The ground state's band edges weren't searched for again with spin–orbit coupling, so its gap with that may be too wide.", "At its size, the gap in r²SCAN is typically 20 to 40% too narrow, by our tests, and can be under half the real one."]}}